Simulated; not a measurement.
{"material": "amorphous Si₅₉La₂₂Sr₁₉ oxide", "family": "silicate, aluminate and oxynitride glasses", "design": {"Al": 0, "Mg": 0, "Sr": 19, "La": 22, "Y": 0, "Sc": 0, "Ta": 0, "Ti": 0, "nitrogen": 0}, "nominal_atomic_percent": {"Si": 21.85, "La": 8.15, "Sr": 7.04, "O": 62.96}, "method": "One small cell of this glass, which a learned potential quenched from the melt. r²SCAN in the DFT code relaxed the atoms without spin, in a cell whose volume the potential had set, and HSE06 was run on the result. A gap lies between a cell's highest filled and lowest empty levels at Γ, so tail and defect states count. The formation energy is from the elements' crystals and O₂ and N₂ molecules, with no correction. The quench is many orders of magnitude faster than any real melt's, and the glass has no hydrogen or pores, so a deposited film may be denser or lighter. This composition may crystallise or unmix when it is really melted.", "check_against_measurements": "None of these values has been checked against measurements.", "atoms_in_the_cell": {"La": 8, "O": 51, "Si": 17, "Sr": 5}, "shows_crystalline_order": false, "formation_energy_ev_per_atom": -3.228, "r2scan_gap_ev": 4.357, "hse06_gap_ev": 5.522, "relaxation": {"converged": true, "steps": 7, "energy_change_ev": -0.111, "largest_force_left_ev_per_angstrom": 0.038}, "structure_from_the_learned_potential": {"cubic_cell_side_angstrom": 10.703, "positions_angstrom": {"La": [[4.556, 9.602, 10.631], [6.031, 8.377, 4.375], [5.249, 2.374, 8.519], [0.393, 6.685, 0.543], [1.377, 2.835, 0.268], [6.465, 5.685, 10.257], [9.726, 6.811, 7.074], [3.076, 0.694, 3.19]], "O": [[1.046, 7.234, 8.482], [1.759, 9.374, 2.63], [7.909, 8.86, 2.425], [8.127, 4.154, 0.811], [2.723, 9.032, 7.213], [1.567, 4.988, 4.475], [0.472, 1.593, 7.612], [9.22, 2.639, 2.56], [2.859, 7.436, 1.211], [10.578, 4.713, 6.602], [6.721, 10.676, 4.524], [6.368, 0.185, 9.35], [5.373, 4.759, 7.734], [7.38, 4.942, 5.813], [0.599, 7.319, 5.415], [9.651, 0.541, 3.893], [2.854, 7.125, 3.85], [4.333, 9.039, 2.703], [2.122, 0.005, 5.171], [8.168, 1.628, 0.043], [5.527, 3.16, 0.022], [3.522, 2.757, 1.823], [7.502, 6.356, 8.038], [4.283, 6.711, 9.751], [1.045, 1.825, 2.65], [6.413, 1.678, 6.585], [10.518, 2.874, 4.806], [0.491, 0.834, 10.166], [6.369, 8.085, 0.322], [8.385, 9.783, 0.042], [0.49, 6.915, 2.834], [5.557, 6.947, 6.216], [4.664, 10.332, 5.911], [10.054, 3.412, 9.812], [4.678, 5.51, 1.311], [2.5, 3.199, 8.683], [8.379, 7.201, 4.964], [7.569, 3.456, 8.95], [5.298, 0.817, 1.574], [8.786, 7.144, 0.445], [2.253, 5.286, 10.641], [4.784, 1.899, 4.467], [10.632, 4.613, 1.526], [0.336, 9.691, 8.181], [2.053, 3.183, 6.169], [8.982, 0.527, 8.544], [3.758, 1.283, 10.321], [6.311, 6.087, 3.656], [2.47, 9.108, 9.807], [3.078, 1.007, 7.409], [8.68, 5.004, 3.388]], "Si": [[4.602, 2.08, 0.791], [2.906, 8.265, 2.634], [10.642, 0.471, 8.736], [7.865, 8.424, 0.859], [0.785, 3.976, 5.5], [1.302, 6.593, 4.175], [9.2, 4.2, 2.086], [10.385, 1.882, 3.482], [3.555, 6.164, 0.391], [7.701, 5.816, 4.399], [1.675, 8.759, 8.473], [5.689, 0.893, 5.366], [6.393, 5.789, 6.96], [3.084, 10.389, 6.389], [1.988, 2.237, 7.515], [8.534, 3.153, 10.198], [7.901, 0.307, 9.786]], "Sr": [[2.967, 5.572, 8.027], [8.722, 2.706, 6.852], [10.131, 8.966, 3.802], [7.614, 0.68, 2.401], [4.407, 4.481, 3.458]]}}, "structure_relaxed_by_dft": {"cubic_cell_side_angstrom": 10.703, "positions_angstrom": {"La": [[4.556, 9.63, 10.603], [6.004, 8.357, 4.358], [5.232, 2.383, 8.522], [0.416, 6.715, 0.564], [1.393, 2.851, 0.274], [6.47, 5.706, 10.258], [9.737, 6.779, 7.076], [3.076, 0.676, 3.21]], "O": [[1.045, 7.267, 8.507], [1.731, 9.345, 2.65], [7.917, 8.836, 2.42], [8.153, 4.196, 0.802], [2.727, 9.054, 7.259], [1.528, 4.96, 4.451], [0.473, 1.616, 7.631], [9.235, 2.633, 2.52], [2.836, 7.412, 1.225], [10.567, 4.674, 6.591], [6.7, 10.644, 4.507], [6.372, 0.24, 9.345], [5.375, 4.769, 7.757], [7.37, 4.917, 5.801], [0.63, 7.29, 5.44], [9.659, 0.528, 3.854], [2.847, 7.099, 3.847], [4.309, 9.029, 2.717], [2.107, 10.687, 5.196], [8.165, 1.663, 0.052], [5.522, 3.141, 0.032], [3.531, 2.738, 1.818], [7.514, 6.35, 8.014], [4.291, 6.71, 9.772], [1.062, 1.85, 2.651], [6.429, 1.67, 6.572], [10.475, 2.864, 4.783], [0.512, 0.845, 10.189], [6.368, 8.083, 0.325], [8.353, 9.82, 0.061], [0.445, 6.908, 2.861], [5.556, 6.909, 6.191], [4.651, 10.339, 5.913], [10.051, 3.406, 9.786], [4.683, 5.5, 1.318], [2.506, 3.238, 8.639], [8.395, 7.177, 4.991], [7.549, 3.493, 8.957], [5.275, 0.784, 1.561], [8.819, 7.198, 0.385], [2.268, 5.282, 10.64], [4.806, 1.901, 4.46], [10.659, 4.613, 1.525], [0.335, 9.721, 8.202], [2.023, 3.128, 6.115], [8.992, 0.559, 8.569], [3.744, 1.284, 10.306], [6.354, 6.079, 3.619], [2.427, 9.133, 9.853], [3.081, 1.028, 7.417], [8.722, 4.998, 3.4]], "Si": [[4.592, 2.053, 0.782], [2.889, 8.252, 2.642], [10.649, 0.506, 8.767], [7.862, 8.43, 0.85], [0.762, 3.941, 5.474], [1.3, 6.57, 4.173], [9.222, 4.204, 2.078], [10.384, 1.871, 3.454], [3.56, 6.156, 0.409], [7.72, 5.804, 4.405], [1.666, 8.79, 8.508], [5.7, 0.886, 5.362], [6.395, 5.773, 6.957], [3.079, 10.401, 6.406], [1.984, 2.248, 7.501], [8.536, 3.176, 10.192], [7.901, 0.345, 9.801]], "Sr": [[2.994, 5.648, 8.027], [8.694, 2.717, 6.874], [10.124, 8.95, 3.822], [7.607, 0.651, 2.387], [4.466, 4.415, 3.434]]}}, "run_times": ["a learned potential's quench at 7 K/ps in LAMMPS, 4 melts to a run, 4 runs (397 to 402 atoms): 3,470 to 3,765 s each on 4 vCPUs (AMD EPYC).", "a learned potential's quench of 6 small cells in LAMMPS (81 atoms): 220 s on 4 vCPUs (AMD EPYC).", "r²SCAN relaxation, 6 runs (76 to 81 atoms): 27 to 76 s each on 16 vCPUs (AMD EPYC).", "r²SCAN single point, 6 runs (76 to 81 atoms): 6 to 21 s each on 16 vCPUs (AMD EPYC, Intel Xeon).", "HSE06 single point, 6 runs (76 to 81 atoms): 12 to 27 s each on 16 vCPUs (AMD EPYC, Intel Xeon)."]}